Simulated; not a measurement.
{"material": "I4₁/amd Mg₂NF(001) on R-3m Ba₃As₂O₈(0001)", "family": "junctions of semiconductors and insulators", "design": {"substrate": "Ba3As2O8", "film": "Mg2NF", "fit": 1}, "method": "One abrupt interface between two stoichiometric slabs in vacuum, at 0 K, with the film strained to the substrate. Indices are on the axes of each space group's standard setting. Each crystal was relaxed beforehand in r²SCAN+rVV10 in VASP. The learned potential PET-MAD ranked its faces and endings, and with D3 chose the arrangement, and but for magnetic metals and some other magnets set the film's thinning and inner displacements and each slab's far face, which DFT holds as they are. r²SCAN+rVV10 in our DFT code (PAW, 480 eV, dipole correction) relaxed up to 6 Å on each side of the interface, and the same atoms of each slab alone, for up to three pairs of endings. The values are those of the pair with the highest work of separation less the cost of its two cuts, which is the potential's less what the bare slabs gain in DFT. Band edges are those of the unstrained bulk crystals in HSE06, plus any spin–orbit shift from r²SCAN in VASP, lined up by the atoms' potentials in each slab's middle, and followed to the interface along any field there.", "check_against_measurements": {"summary": "The valence offsets were compared with published measurements on 103 pairs, whatever face was measured, and the conduction offsets on 40, many of them derived from measured gaps. They were 0.91 and 0.93 eV off (root mean square). Half of the valence offsets were within 0.38 eV, but 19 missed by over 1 eV, and the worst by 3.9 eV. Sorted afterwards, those with a face that is said to be made neutral by a partly filled plane, or with a warning of a field, did no better than predicting no change, and those with a gap of over 6 eV were about 1.2 eV off. The work and the dipole are unchecked. About a fifth of the library was added after this comparison: most of its magnets, ordered alloys and semimetals, every crystal of over 24 atoms, and those with Pr, Nd or a noble gas.", "properties": {"valence offset": {"bar": "missed, with a mean error in a change of 0.92 eV, against a bar of 0.35 and 1.76 for predicting no change", "least_change_taken_as_resolved": "0.95 eV"}, "conduction offset": {"bar": "missed, with a mean error in a change of 0.70 eV, against a bar of 0.35 and 1.42 for predicting no change", "least_change_taken_as_resolved": "0.95 eV"}}}, "known_limit": "Our DFT code often warns that a k-mesh, which is shifted off Γ, lacks the crystal's symmetry. For 107 bulk crystals with that warning, the HSE06 gaps were within 0.1 eV of VASP's. Its effect on the slabs is untested.", "warnings": ["Nothing tests how far the two crystals would react in time, or whether this interface could be grown. Other faces, endings or oxygen contents can give very different values."], "substrate": {"formula": "Ba3As2O8", "space_group": "R-3m", "lattice_lengths_A": [5.752, 5.752, 21.204], "face": "(0001)", "cells_in_the_ending": 1, "outer_planes_before_relaxing": "Ba, O₃ at 0.6 Å, As at 1.1 Å, BaO₂ at 2.7 Å", "on_the_relaxed_bare_face": "each element's outermost atom lies at a depth of 0.0 Å for Ba, 0.4 Å for O and 1.0 Å for As", "hse06_gap_eV": 6.27, "r2scan_rvv10_gap_without_spin_orbit_coupling_eV": 5.1, "spin_orbit_coupling_included": true, "bare_ionisation_energy_eV": 5.76, "bare_electron_affinity_eV": -0.51}, "film": {"formula": "Mg2NF", "space_group": "I4_1/amd", "lattice_lengths_A": [4.156, 4.156, 9.986], "face": "(001)", "cells_in_the_ending": 1, "outer_planes_before_relaxing": "Mg, NF at 0.4 Å, Mg at 0.7 Å, Mg at 2.5 Å", "on_the_relaxed_bare_face": "each element's outermost atom lies at a depth of 0.0 Å for Mg, 0.1 Å for F and 0.3 Å for N", "note": "The lattice lengths are the unstrained crystal's, and the bare levels the strained film's.", "hse06_gap_eV": 3.67, "r2scan_rvv10_gap_without_spin_orbit_coupling_eV": 2.93, "spin_orbit_coupling_included": false, "bare_ionisation_energy_eV": 4.89, "bare_electron_affinity_eV": 1.22}, "fit": "5 cells of Mg₂NF(001) on 3 of Ba₃As₂O₈(0001), with [110] along [1-210], in 86.0 Å² and 277 atoms; the film is strained by +1.7% and −2.1% in the plane and +0.3% along its normal", "values": {"valence_offset_eV": 2.58, "conduction_offset_eV": -0.02, "work_of_separation_J_per_m2": 0.58, "shortest_distance_across_A": 2.12, "interface_dipole_eV": 1.71, "alignment": "between types I and II, as the two conduction edges are nearly level"}, "standard_errors": {}, "definitions": {"valence_offset_eV": "The film's valence edge less the substrate's.", "conduction_offset_eV": "The film's conduction edge less the substrate's.", "work_of_separation_J_per_m2": "The energy to part the interface into two relaxed slabs, with the film still strained.", "shortest_distance_across_A": "The shortest distance between an atom of the substrate and one of the film.", "interface_dipole_eV": "How far joining raises the film's levels against the substrate's, from where a common vacuum level puts them."}, "search": ["the learned potential PET-MAD, with D3's dispersion, relaxed 32 placings, and has a work of separation of 0.69 J/m² for this one", "Ba₃As₂O₈ ends, before relaxing and in one cell of its face, in Ba, O₃ at 0.6 Å, As at 1.1 Å, BaO₂ at 2.7 Å", "Mg₂NF ends, before relaxing and in one cell of its face, in Mg, NF at 0.4 Å, Mg at 0.7 Å, Mg at 2.5 Å"], "other_endings": [], "bonding": "shortest distance across 2.12 Å (Mg–O, the film's atom first); contacts within 1.17 times their covalent radii and 0.7 Å of both atoms' shortest: Mg–O 4.7 per nm² at 2.12–2.33 Å, F–Ba 2.3 per nm² at 2.68–3.01 Å, N–Ba 2.3 per nm² at 2.81–3.02 Å, Mg–Ba 4.7 per nm² at 3.04–3.70 Å", "structure": {"cell_A": [[5.752, 0.0, 0.0], [-2.876, 14.944, 0.0], [0.0, 0.0, 53.76]], "symbols": "Ba O O O As O Ba O As O O O Ba Ba O O O As O Ba O As O O O Ba Ba O O O As O Ba O As O O O Ba Ba O O O As O Ba O As O O O Ba Ba O O O As O Ba O As O O O Ba Ba O O O As O Ba O As O O O Ba Ba O O O As O Ba O As O O O Ba Ba O O O As O Ba O As O O O Ba Ba O O O As O Ba O As O O O Ba Mg N F Mg Mg N F Mg Mg N F Mg Mg N F Mg Mg N F Mg Mg N F Mg Mg N F Mg Mg N F Mg Mg N F Mg Mg N F Mg Mg N F Mg Mg N F Mg Mg N F Mg Mg N F Mg Mg N F Mg Mg N F Mg Mg N F Mg Mg N F Mg Mg N F Mg Mg N F Mg Mg N F Mg Mg N F Mg Mg N F Mg Mg N F Mg Mg N F Mg Mg N F Mg Mg N F Mg Mg N F Mg Mg N F Mg Mg N F Mg Mg N F Mg Mg N F Mg Mg N F Mg Mg N F Mg Mg N F Mg Mg N F Mg Mg N F Mg Mg N F Mg Mg N F Mg Mg N F Mg", "substrate_atoms": 117, "positions_from_the_learned_potential_A": [[-2.87, 14.94, 6.97], [4.26, 2.44, 7.41], [1.51, 2.47, 7.41], [2.86, 0.08, 7.4], [2.88, 1.66, 8.0], [2.88, 14.94, 9.43], [0.0, 3.33, 9.49], [2.88, 1.65, 9.7], [-2.88, 14.94, 11.12], [1.49, 4.18, 11.68], [4.26, 4.18, 11.68], [-0.0, 1.6, 11.68], [2.88, 1.66, 12.25], [-0.0, 3.32, 13.89], [1.39, 0.8, 14.46], [4.36, 0.8, 14.46], [2.88, 3.38, 14.46], [5.75, 0.0, 15.04], [0.0, 3.32, 16.47], [2.88, 1.66, 16.6], [2.88, 4.98, 16.74], [-0.0, 3.32, 18.17], [4.36, 2.52, 18.75], [1.39, 2.52, 18.75], [0.0, 4.92, 18.75], [5.75, 0.0, 19.31], [2.88, 1.66, 20.96], [1.4, 4.08, 21.56], [4.39, 4.08, 21.37], [0.01, 1.67, 21.55], [-0.02, 3.29, 22.03], [2.51, 1.98, 23.92], [0.07, 0.02, 23.81], [-0.27, 3.36, 23.7], [2.83, 1.81, 25.58], [1.44, 1.12, 26.31], [4.19, 0.88, 25.88], [3.02, 3.37, 26.26], [0.06, 3.47, 26.21], [2.88, 4.98, 6.97], [1.38, 7.43, 7.41], [-1.37, 7.45, 7.41], [-0.01, 5.06, 7.4], [0.0, 6.64, 8.0], [2.88, 4.98, 9.43], [2.88, 8.31, 9.49], [-0.0, 6.63, 9.7], [2.88, 4.98, 11.12], [-1.39, 9.16, 11.68], [1.39, 9.16, 11.68], [2.88, 6.58, 11.68], [-0.0, 6.64, 12.25], [2.88, 8.3, 13.89], [4.26, 5.78, 14.46], [1.49, 5.78, 14.46], [0.0, 8.36, 14.46], [2.88, 4.98, 15.04], [2.88, 8.3, 16.47], [0.0, 6.64, 16.6], [-0.0, 9.96, 16.74], [2.88, 8.3, 18.17], [1.49, 7.5, 18.75], [4.26, 7.5, 18.75], [2.88, 9.91, 18.75], [2.88, 4.98, 19.31], [0.0, 6.64, 20.96], [-1.53, 9.11, 21.49], [1.46, 9.11, 21.55], [2.85, 6.69, 21.59], [2.85, 8.31, 22.1], [-0.02, 7.07, 23.53], [3.03, 4.79, 23.6], [2.9, 8.38, 23.79], [0.14, 6.6, 25.13], [4.51, 5.75, 25.61], [1.49, 5.66, 25.43], [0.27, 7.91, 26.21], [3.07, 7.91, 26.21], [0.0, 9.96, 6.97], [-1.5, 12.41, 7.41], [1.51, 12.43, 7.41], [2.86, 10.04, 7.4], [2.88, 11.62, 8.0], [0.0, 9.96, 9.43], [0.0, 13.29, 9.49], [2.88, 11.61, 9.7], [0.0, 9.96, 11.12], [1.49, 14.14, 11.68], [-1.49, 14.14, 11.68], [0.0, 11.57, 11.68], [2.88, 11.62, 12.25], [0.0, 13.28, 13.89], [1.39, 10.76, 14.46], [-1.39, 10.76, 14.46], [2.88, 13.34, 14.46], [0.0, 9.96, 15.04], [0.0, 13.28, 16.47], [2.88, 11.62, 16.6], [2.88, 14.94, 16.74], [0.0, 13.28, 18.17], [-1.39, 12.48, 18.75], [1.39, 12.48, 18.75], [0.0, 14.89, 18.75], [0.0, 9.96, 19.31], [2.88, 11.62, 20.96], [1.42, 14.13, 21.56], [-1.37, 14.11, 21.55], [0.06, 11.72, 21.7], [0.03, 13.36, 22.15], [3.25, 11.49, 23.7], [-0.14, 9.88, 23.74], [0.04, 13.61, 23.82], [2.81, 11.57, 25.34], [1.22, 11.09, 25.6], [-1.92, 10.55, 26.28], [3.02, 13.17, 25.86], [-0.0, 13.36, 26.31], [4.95, 2.74, 46.79], [0.64, 1.25, 46.44], [0.64, 4.24, 46.73], [2.08, 2.74, 46.18], [0.64, 1.25, 44.34], [2.08, 2.74, 43.97], [4.95, 2.74, 43.9], [3.51, 1.25, 43.57], [2.08, 2.74, 41.83], [0.64, 4.24, 41.46], [0.64, 1.25, 41.46], [4.95, 2.74, 41.09], [0.64, 4.24, 39.33], [4.95, 2.74, 38.96], [2.08, 2.74, 38.95], [3.52, 4.24, 38.58], [4.95, 2.74, 36.82], [0.64, 1.25, 36.45], [0.64, 4.24, 36.45], [2.08, 2.74, 36.08], [0.64, 1.25, 34.32], [2.08, 2.74, 33.95], [4.96, 2.74, 33.95], [3.52, 1.25, 33.58], [2.09, 2.76, 31.8], [0.61, 4.25, 31.44], [0.65, 1.26, 31.52], [4.95, 2.75, 31.01], [0.56, 4.31, 29.32], [4.99, 2.76, 28.84], [2.07, 2.7, 28.91], [3.34, 4.19, 28.28], [-0.8, 8.72, 46.79], [0.64, 7.22, 46.44], [0.64, 10.21, 46.73], [2.08, 8.72, 46.18], [0.64, 7.23, 44.34], [2.08, 8.72, 43.97], [-0.8, 8.72, 43.9], [3.51, 7.22, 43.57], [2.08, 8.72, 41.83], [0.64, 10.21, 41.46], [0.64, 7.22, 41.46], [-0.8, 8.72, 41.09], [0.64, 10.22, 39.33], [-0.8, 8.72, 38.96], [2.08, 8.72, 38.95], [3.52, 10.22, 38.58], [-0.8, 8.72, 36.82], [0.64, 7.23, 36.45], [0.64, 10.21, 36.45], [2.08, 8.72, 36.08], [0.64, 7.23, 34.32], [2.08, 8.72, 33.95], [-0.8, 8.72, 33.95], [3.52, 7.23, 33.58], [2.04, 8.69, 31.85], [0.64, 10.2, 31.45], [0.6, 7.23, 31.57], [-0.83, 8.73, 31.04], [0.66, 10.19, 29.23], [-0.92, 8.75, 28.96], [1.98, 8.75, 28.54], [3.56, 10.36, 28.34], [2.08, 5.73, 46.79], [3.51, 4.24, 46.44], [3.51, 7.23, 46.73], [-0.8, 5.73, 46.18], [3.52, 4.24, 44.34], [-0.8, 5.73, 43.97], [2.08, 5.73, 43.9], [0.64, 4.24, 43.57], [-0.8, 5.73, 41.83], [3.52, 7.23, 41.46], [3.52, 4.24, 41.46], [2.08, 5.73, 41.09], [3.52, 7.23, 39.33], [2.08, 5.73, 38.96], [-0.8, 5.73, 38.95], [0.64, 7.23, 38.58], [2.08, 5.73, 36.82], [3.52, 4.24, 36.45], [3.52, 7.22, 36.45], [-0.8, 5.73, 36.08], [3.52, 4.24, 34.32], [-0.8, 5.73, 33.95], [2.08, 5.73, 33.95], [0.64, 4.24, 33.58], [-0.83, 5.73, 31.84], [3.48, 7.21, 31.45], [3.5, 4.24, 31.49], [2.03, 5.74, 31.04], [3.45, 7.23, 29.34], [1.98, 5.78, 28.88], [-0.91, 5.72, 28.61], [0.47, 7.3, 28.29], [-0.8, 14.7, 46.79], [0.64, 13.2, 46.44], [3.51, 1.25, 46.73], [2.08, 14.7, 46.18], [0.64, 13.2, 44.34], [2.08, 14.7, 43.97], [-0.8, 14.7, 43.9], [-2.24, 13.2, 43.57], [2.08, 14.7, 41.83], [3.52, 1.25, 41.46], [0.64, 13.2, 41.46], [-0.8, 14.7, 41.09], [3.52, 1.25, 39.33], [-0.8, 14.7, 38.96], [2.08, 14.7, 38.95], [0.64, 1.25, 38.58], [-0.8, 14.7, 36.82], [0.64, 13.2, 36.45], [3.52, 1.25, 36.45], [2.08, 14.7, 36.08], [0.64, 13.2, 34.32], [2.08, 14.7, 33.95], [-0.8, 14.7, 33.95], [-2.24, 13.2, 33.58], [2.11, 14.73, 31.83], [3.54, 1.26, 31.44], [0.68, 13.2, 31.33], [-0.82, 14.77, 31.09], [3.58, 1.25, 29.22], [-0.7, 14.63, 28.99], [2.17, 14.69, 28.93], [0.78, 1.12, 28.36], [2.08, 11.71, 46.79], [3.51, 10.21, 46.44], [-2.24, 13.2, 46.73], [-0.8, 11.71, 46.18], [3.52, 10.21, 44.34], [-0.8, 11.71, 43.97], [2.08, 11.71, 43.9], [0.64, 10.21, 43.57], [-0.8, 11.71, 41.83], [-2.24, 13.2, 41.46], [3.52, 10.21, 41.46], [2.08, 11.71, 41.09], [-2.24, 13.2, 39.33], [2.08, 11.71, 38.96], [-0.8, 11.71, 38.95], [0.64, 13.2, 38.58], [2.08, 11.71, 36.82], [3.52, 10.21, 36.45], [-2.24, 13.2, 36.45], [-0.8, 11.71, 36.08], [3.52, 10.22, 34.32], [-0.8, 11.71, 33.95], [2.08, 11.71, 33.95], [0.64, 10.22, 33.58], [-0.78, 11.69, 31.84], [-2.2, 13.21, 31.48], [3.54, 10.19, 31.68], [2.18, 11.6, 31.12], [-2.18, 13.18, 29.3], [2.13, 11.7, 29.07], [-0.71, 11.76, 28.81], [0.75, 13.19, 29.25]], "relaxed_positions_A": [[-2.87, 14.94, 6.97], [4.26, 2.44, 7.41], [1.51, 2.47, 7.41], [2.86, 0.08, 7.4], [2.88, 1.66, 8.0], [2.88, 14.94, 9.43], [0.0, 3.33, 9.49], [2.88, 1.65, 9.7], [-2.88, 14.94, 11.12], [1.49, 4.18, 11.68], [4.26, 4.18, 11.68], [0.0, 1.6, 11.68], [2.88, 1.66, 12.25], [0.0, 3.32, 13.89], [1.39, 0.8, 14.46], [4.36, 0.8, 14.46], [2.88, 3.38, 14.46], [5.75, 0.0, 15.04], [0.0, 3.32, 16.47], [2.88, 1.66, 16.6], [2.88, 4.98, 16.74], [0.0, 3.32, 18.17], [4.36, 2.52, 18.75], [1.39, 2.52, 18.75], [0.0, 4.92, 18.75], [5.75, 0.0, 19.31], [2.88, 1.66, 20.96], [1.4, 4.08, 21.51], [4.39, 4.08, 21.34], [0.02, 1.68, 21.51], [-0.01, 3.29, 22.01], [2.55, 1.94, 23.81], [0.09, 0.01, 23.79], [-0.23, 3.37, 23.67], [2.84, 1.8, 25.48], [1.44, 1.11, 26.2], [4.2, 0.87, 25.8], [3.02, 3.36, 26.14], [0.06, 3.46, 26.21], [2.88, 4.98, 6.97], [1.38, 7.43, 7.41], [-1.37, 7.45, 7.41], [-0.01, 5.06, 7.4], [0.0, 6.64, 8.0], [2.88, 4.98, 9.43], [2.88, 8.31, 9.49], [-0.0, 6.63, 9.7], [2.88, 4.98, 11.12], [-1.39, 9.16, 11.68], [1.39, 9.16, 11.68], [2.88, 6.58, 11.68], [0.0, 6.64, 12.25], [2.88, 8.3, 13.89], [4.26, 5.78, 14.46], [1.49, 5.78, 14.46], [0.0, 8.36, 14.46], [2.88, 4.98, 15.04], [2.88, 8.3, 16.47], [0.0, 6.64, 16.6], [0.0, 9.96, 16.74], [2.88, 8.3, 18.17], [1.49, 7.5, 18.75], [4.26, 7.5, 18.75], [2.88, 9.91, 18.75], [2.88, 4.98, 19.31], [0.0, 6.64, 20.96], [-1.54, 9.1, 21.45], [1.46, 9.1, 21.53], [2.85, 6.69, 21.55], [2.85, 8.31, 22.08], [-0.0, 7.06, 23.49], [3.04, 4.77, 23.59], [2.92, 8.37, 23.76], [0.15, 6.59, 25.1], [4.52, 5.74, 25.56], [1.5, 5.65, 25.41], [0.27, 7.91, 26.16], [3.09, 7.89, 26.22], [0.0, 9.96, 6.97], [-1.5, 12.41, 7.41], [1.51, 12.43, 7.41], [2.86, 10.04, 7.4], [2.88, 11.62, 8.0], [0.0, 9.96, 9.43], [0.0, 13.29, 9.49], [2.88, 11.61, 9.7], [0.0, 9.96, 11.12], [1.49, 14.14, 11.68], [-1.49, 14.14, 11.68], [0.0, 11.57, 11.68], [2.88, 11.62, 12.25], [0.0, 13.28, 13.89], [1.39, 10.76, 14.46], [-1.39, 10.76, 14.46], [2.88, 13.34, 14.46], [0.0, 9.96, 15.04], [0.0, 13.28, 16.47], [2.88, 11.62, 16.6], [2.88, 14.94, 16.74], [0.0, 13.28, 18.17], [-1.39, 12.48, 18.75], [1.39, 12.48, 18.75], [0.0, 14.89, 18.75], [0.0, 9.96, 19.31], [2.88, 11.62, 20.96], [1.42, 14.12, 21.53], [-1.37, 14.1, 21.49], [0.06, 11.72, 21.66], [0.02, 13.35, 22.12], [3.24, 11.49, 23.66], [-0.17, 9.88, 23.73], [0.01, 13.6, 23.78], [2.8, 11.57, 25.3], [1.2, 11.12, 25.54], [-1.94, 10.55, 26.23], [3.02, 13.18, 25.8], [-0.02, 13.38, 26.3], [4.95, 2.75, 46.81], [0.64, 1.26, 46.47], [0.64, 4.25, 46.76], [2.08, 2.75, 46.21], [0.64, 1.26, 44.37], [2.08, 2.75, 43.99], [4.95, 2.75, 43.93], [3.51, 1.26, 43.6], [2.08, 2.75, 41.86], [0.64, 4.25, 41.49], [0.64, 1.26, 41.49], [4.95, 2.75, 41.11], [0.64, 4.25, 39.36], [4.95, 2.75, 38.98], [2.08, 2.75, 38.98], [3.52, 4.25, 38.61], [4.95, 2.75, 36.85], [0.64, 1.26, 36.48], [0.64, 4.25, 36.48], [2.08, 2.75, 36.11], [0.64, 1.26, 34.35], [2.08, 2.75, 33.98], [4.96, 2.75, 33.97], [3.52, 1.26, 33.6], [2.09, 2.77, 31.83], [0.61, 4.26, 31.44], [0.65, 1.28, 31.5], [4.95, 2.76, 31.01], [0.56, 4.33, 29.32], [4.99, 2.78, 28.81], [2.06, 2.71, 28.8], [3.34, 4.22, 28.28], [-0.8, 8.73, 46.81], [0.64, 7.23, 46.47], [0.64, 10.22, 46.76], [2.08, 8.73, 46.21], [0.64, 7.24, 44.37], [2.08, 8.73, 43.99], [-0.8, 8.73, 43.93], [3.51, 7.24, 43.6], [2.08, 8.73, 41.86], [0.64, 10.23, 41.49], [0.64, 7.24, 41.49], [-0.8, 8.73, 41.11], [0.64, 10.23, 39.36], [-0.8, 8.73, 38.98], [2.08, 8.73, 38.98], [3.52, 10.23, 38.61], [-0.8, 8.73, 36.85], [0.64, 7.24, 36.48], [0.64, 10.22, 36.48], [2.08, 8.73, 36.11], [0.64, 7.24, 34.35], [2.08, 8.73, 33.98], [-0.8, 8.73, 33.97], [3.52, 7.24, 33.6], [2.05, 8.7, 31.87], [0.65, 10.21, 31.45], [0.61, 7.24, 31.57], [-0.82, 8.75, 31.05], [0.67, 10.2, 29.22], [-0.92, 8.76, 28.95], [1.97, 8.77, 28.49], [3.57, 10.38, 28.33], [2.08, 5.74, 46.81], [3.51, 4.25, 46.47], [3.51, 7.24, 46.76], [-0.8, 5.74, 46.21], [3.52, 4.25, 44.37], [-0.8, 5.74, 43.99], [2.08, 5.74, 43.93], [0.64, 4.25, 43.6], [-0.8, 5.74, 41.86], [3.52, 7.24, 41.49], [3.52, 4.25, 41.49], [2.08, 5.74, 41.11], [3.52, 7.24, 39.36], [2.08, 5.74, 38.98], [-0.8, 5.74, 38.98], [0.64, 7.24, 38.61], [2.08, 5.74, 36.85], [3.52, 4.25, 36.48], [3.52, 7.24, 36.48], [-0.8, 5.74, 36.11], [3.52, 4.25, 34.35], [-0.8, 5.74, 33.98], [2.08, 5.74, 33.97], [0.64, 4.25, 33.6], [-0.82, 5.74, 31.86], [3.48, 7.22, 31.45], [3.49, 4.25, 31.48], [2.04, 5.75, 31.05], [3.45, 7.24, 29.35], [1.98, 5.8, 28.87], [-0.9, 5.74, 28.54], [0.47, 7.32, 28.3], [-0.8, 14.71, 46.81], [0.64, 13.21, 46.47], [3.51, 1.26, 46.76], [2.08, 14.71, 46.21], [0.64, 13.21, 44.37], [2.08, 14.71, 43.99], [-0.8, 14.71, 43.93], [-2.24, 13.21, 43.6], [2.08, 14.71, 41.86], [3.52, 1.26, 41.49], [0.64, 13.21, 41.49], [-0.8, 14.71, 41.11], [3.52, 1.26, 39.36], [-0.8, 14.71, 38.98], [2.08, 14.71, 38.98], [0.64, 1.26, 38.61], [-0.8, 14.71, 36.85], [0.64, 13.21, 36.48], [3.52, 1.26, 36.48], [2.08, 14.71, 36.11], [0.64, 13.21, 34.35], [2.08, 14.71, 33.98], [-0.8, 14.71, 33.97], [-2.24, 13.21, 33.6], [2.11, 14.74, 31.84], [3.53, 1.27, 31.44], [0.68, 13.22, 31.29], [-0.82, 14.79, 31.08], [3.57, 1.27, 29.21], [-0.7, 14.64, 28.97], [2.17, 14.71, 28.94], [0.77, 1.12, 28.35], [2.08, 11.72, 46.81], [3.51, 10.22, 46.47], [-2.24, 13.21, 46.76], [-0.8, 11.72, 46.21], [3.52, 10.22, 44.37], [-0.8, 11.72, 43.99], [2.08, 11.72, 43.93], [0.64, 10.22, 43.6], [-0.8, 11.72, 41.86], [-2.24, 13.21, 41.49], [3.52, 10.22, 41.49], [2.08, 11.72, 41.11], [-2.24, 13.21, 39.36], [2.08, 11.72, 38.98], [-0.8, 11.72, 38.98], [0.64, 13.21, 38.61], [2.08, 11.72, 36.85], [3.52, 10.23, 36.48], [-2.24, 13.21, 36.48], [-0.8, 11.72, 36.11], [3.52, 10.23, 34.35], [-0.8, 11.72, 33.98], [2.08, 11.72, 33.97], [0.64, 10.23, 33.6], [-0.77, 11.71, 31.87], [-2.2, 13.22, 31.48], [3.54, 10.2, 31.69], [2.19, 11.61, 31.12], [-2.18, 13.19, 29.3], [2.14, 11.71, 29.05], [-0.7, 11.77, 28.76], [0.76, 13.2, 29.24]], "largest_force_eV_per_A": 0.01}, "run_times": ["structure search with the learned potential PET-MAD and D3 (277 atoms): 543 s on 16 vCPUs (AMD EPYC).", "r²SCAN+rVV10 potentials and edges of a bulk crystal in our DFT code, 2 runs (8 to 13 atoms): 4 to 8 s each on 16 vCPUs (AMD EPYC).", "HSE06 band edges of a bulk crystal in our DFT code, 2 runs (8 to 13 atoms): 4 to 15 s each on 16 vCPUs (AMD EPYC).", "r²SCAN+rVV10 relaxation of a slab in our DFT code, 3 runs (117 to 277 atoms): 119 to 1,846 s each on 16 vCPUs (AMD EPYC, Intel Xeon).", "r²SCAN+rVV10 single point of a slab in our DFT code, 3 runs (117 to 277 atoms): 62 to 553 s each on 16 vCPUs (AMD EPYC, Intel Xeon)."]}